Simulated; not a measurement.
{"formula": "Ba2GdAlSe5", "space_group": "P-1", "property": "altermagnetism and spin splitting", "method": {"name": "r²SCAN+rVV10", "program": "dft", "known_error": "Its classing of a given order agreed with a second analysis for all 137 antiferromagnets in our tests, so it is as sure as the calculated order and structure."}, "notes": ["These values belong to the calculated collinear order, which may well not be the real one, and another order would have others.", "The remaining notes are on the crystal's structure and ground state.", "The gap in r²SCAN+rVV10 is typically 20 to 30% too narrow, by our tests.", "r²SCAN+rVV10 can choose the wrong magnetic order, or give one to a crystal that really has none."], "values": {"is_altermagnet": false, "largest_spin_moment_within_a_sphere_μB": 6.98}, "structure": {"cell": {"a": 7.296, "b": 8.729, "c": 9.452, "alpha": 103.65, "beta": 102.86, "gamma": 107.56}, "sites": [["Ba", "2i", 0.1312, 0.4759, 0.2907], ["Ba", "2i", 0.1642, 0.9918, 0.2961], ["Gd", "2i", 0.4977, 0.2305, 0.9976], ["Al", "2i", 0.3034, 0.371, 0.6889], ["Se", "2i", -0.009, 0.2409, 0.4938], ["Se", "2i", 0.2018, 0.9102, 0.9452], ["Se", "2i", 0.2086, 0.4061, 0.9231], ["Se", "2i", 0.4804, 0.6478, 0.6861], ["Se", "2i", 0.4881, 0.1875, 0.6829]], "relaxed_in": "r²SCAN+rVV10", "starting_structure": "a guess, made by putting other elements into another crystal's structure, and relaxing or resizing it with learned potentials"}, "ground_state": {"method": "r²SCAN+rVV10", "program": "dft", "energy_above_hull_meV_per_atom": 0, "magnetic_order": "antiferromagnetic"}, "notes_on_the_results": {"notes": ["In the calculated order, spins are opposed in all of the Gd–Gd pairs at 4.04 Å and in all at 4.68 Å. The real crystal's pattern can be another.", "It isn't an altermagnet, since an inversion takes one spin's atoms to the other's, which makes the two spins' bands the same at every k-point. None of the orders that were searched is one."]}}